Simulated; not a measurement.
{"property": "energy of a planar fault in a random alloy", "host": "Ru", "host_structure": "hcp", "alloy": "Ru(1−x)Mo(x) at x = 0.167", "fault": "midpoint of the slip by 1/3[1 -1 0 0] on (0 0 0 1)", "series": ["The midpoint of the slip by 1/3[1 -1 0 0] on (0 0 0 1) in hcp Ru(1−x)Mo(x)"], "definition": "The energy is the excess over the same cell before it slips, for each unit of area. The midpoint lies at or near the top of the slip's barrier. It's the mean over six planes, each slipped in turn, with no atoms changing places, and so with no segregation. The alloy is taken as random, in the host's structure, and needn't be stable so.", "method": "r²SCAN, with plane waves and PAW, in a leaning periodic cell of 72 atoms with no vacuum, and one fault in its 13 Å. The cell is a special quasirandom one of our own making, with as many guests in each plane, annealed so that their pairs, and the changes in those on slipping, are near a random alloy's. Its volume and c/a and atoms were relaxed. After each slip the atoms and the cell's height relaxed again, with each atomic plane's centre held sideways. The plane waves faded out smoothly about a cutoff of 450 eV, with Gaussian smearing of 0.2 eV, and energies are taken to zero width. It was relaxed on 3×3×2 k-points, and its energy is on 6×6×4. The DFT code's search for lower electronic states ran on each final structure, on the coarser mesh, and included magnetic ones. PBEsol and RPBE repeated every slip as single points on r²SCAN's structures, at 360 and 360 eV. The structures were scaled by 0.996 for PBEsol and 1.011 for RPBE, which brings the pure host to that functional's own volume. There is no spin–orbit coupling, and no vibration or temperature. r²SCAN took 3 such cells, from different seeds, and the energy is their mean. The other methods took the first alone, and add r²SCAN's change from that to the mean. The details below are the first's.", "known_errors": "The energy of slip hasn't been checked against measurements. Denser k-meshes moved three metallic alloys' energies by about 2 mJ/m² or less, which is up to a third of a small one. Six pure metals in this short cell were within 3 mJ/m² of their own records, which is 16% for Ag. Dilute cells from different seeds can be alike, and then understate the error. ", "fault_energy_mJ_per_m2": {"r2SCAN": 822, "PBEsol": 860, "RPBE": 750}, "agreement": "The methods agree on the sign. They span 110, or 14% of their mean size.", "by_cell_r2SCAN_mJ_per_m2": [824, 817, 825], "by_slip_mJ_per_m2": {"r2SCAN": [847, 830, 774, 820, 857, 816], "PBEsol": [885, 871, 813, 858, 893, 856], "RPBE": [772, 760, 707, 750, 780, 746]}, "standard_deviation_of_single_slips_r2SCAN_mJ_per_m2": 29.2, "at_the_fault_r2SCAN": {"on_the_coarser_mesh_mJ_per_m2": 876, "expansion_along_the_normal_ang": 0.1, "bonds_across_a_plane": {"Mo–Mo": {"count": 0.7, "mean_ang": 2.717}, "Mo–Ru": {"count": 7.3, "mean_ang": 2.681}, "Ru–Ru": {"count": 16.7, "mean_ang": 2.689}}}, "before_the_slip_r2SCAN": {"a_ang": 2.725, "c_ang": 4.302, "a_over_the_host's": 1.0077, "bonds_in_the_cell": {"Mo–Mo": {"count": 12.0, "mean_ang": 2.771}, "Mo–Ru": {"count": 120.0, "mean_ang": 2.696}, "Ru–Ru": {"count": 300.0, "mean_ang": 2.692}}, "mean_bader_charges_e": {"Mo": 0.72, "Ru": -0.14}, "cell_ang": [[8.175, -4.72, 0.0], [0.0, 9.44, 0.0], [0.0, 0.0, 12.907]], "atoms_ang": ["Mo 1.370 0.811 1.059", "Ru 2.692 3.150 1.049", "Ru 4.097 0.786 1.102", "Ru 5.435 3.138 1.076", "Ru 6.822 0.787 1.069", "Mo -0.039 7.833 1.081", "Ru 1.371 5.497 1.081", "Ru 2.732 -1.588 1.095", "Ru 4.087 5.529 1.075", "Ru 5.442 -1.577 1.062", "Ru 6.811 -3.934 1.059", "Ru -0.005 3.162 1.084", "Ru 2.733 1.578 3.260", "Mo 4.064 3.901 3.143", "Ru 5.457 1.564 3.219", "Ru 6.827 3.925 3.238", "Ru 0.012 6.296 3.230", "Ru 1.366 -0.789 3.233", "Ru 2.710 6.296 3.229", "Ru 4.075 -0.801 3.210", "Mo 5.481 -3.140 3.211", "Ru 6.815 -0.792 3.239", "Ru 0.007 1.589 3.228", "Ru 1.339 3.931 3.225", "Ru 1.350 0.797 5.362", "Ru 2.709 3.154 5.383", "Ru 4.082 0.782 5.363", "Mo 5.469 3.140 5.387", "Ru 6.821 0.791 5.378", "Ru -0.004 7.852 5.362", "Ru 1.353 5.495 5.373", "Ru 2.739 -1.579 5.390", "Mo 4.077 5.550 5.435", "Ru 5.450 -1.558 5.378", "Ru 6.827 -3.932 5.399", "Ru 0.011 3.146 5.375", "Mo 2.709 1.596 7.479", "Ru 4.084 3.933 7.552", "Mo 5.493 1.568 7.581", "Ru 6.843 3.936 7.534", "Ru 0.003 6.302 7.526", "Ru 1.358 -0.791 7.516", "Ru 2.721 6.288 7.539", "Ru 4.096 -0.813 7.520", "Ru 5.453 -3.136 7.528", "Ru 6.823 -0.805 7.520", "Ru 0.009 1.584 7.532", "Ru 1.352 3.934 7.530", "Mo 1.344 0.810 9.736", "Ru 2.710 3.155 9.691", "Ru 4.079 0.778 9.685", "Ru 5.455 3.162 9.670", "Ru 6.831 0.774 9.682", "Ru -0.026 7.846 9.684", "Ru 1.355 5.490 9.681", "Mo 2.738 -1.604 9.616", "Ru 4.096 5.519 9.684", "Ru 5.453 -1.573 9.683", "Ru 6.801 -3.933 9.677", "Ru 0.002 3.152 9.677", "Ru 2.732 1.597 11.825", "Ru 4.072 3.940 11.845", "Mo 5.487 1.598 11.820", "Ru 6.818 3.937 11.813", "Ru 0.021 6.295 11.826", "Ru 1.353 -0.795 11.829", "Ru 2.723 6.302 11.826", "Mo 4.077 -0.809 11.884", "Ru 5.457 -3.161 11.830", "Ru 6.823 -0.793 11.828", "Ru -0.012 1.601 11.843", "Ru 1.348 3.930 11.831"]}, "run_times": ["r²SCAN relaxation of the perfect crystal, in the DFT code (2 atoms): 19 s on 8 vCPUs (AMD EPYC).", "r²SCAN relaxation and single point of the perfect alloy, in the DFT code, 3 runs (72 atoms): 610 to 735 s each on 16 vCPUs (AMD EPYC).", "r²SCAN relaxation and single point of the alloy, slipped on one plane, in the DFT code, 18 runs (72 atoms): 549 to 866 s each on 16 vCPUs (AMD EPYC).", "PBEsol search for the perfect crystal's volume, in the DFT code (2 atoms): 7 s on 8 vCPUs (AMD EPYC).", "PBEsol single points on r²SCAN's structures, in the DFT code, 7 runs (72 atoms): 195 to 335 s each on 16 vCPUs (AMD EPYC).", "RPBE search for the perfect crystal's volume, in the DFT code (2 atoms): 9 s on 8 vCPUs (AMD EPYC).", "RPBE single points on r²SCAN's structures, in the DFT code, 7 runs (72 atoms): 196 to 309 s each on 16 vCPUs (AMD EPYC)."]}